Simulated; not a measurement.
{"formula": "Rb2HAsO4·6H2O", "space_group": "Cc", "property": "effective masses", "method": {"name": "r²SCAN without spin–orbit coupling or phonons, as the bare bands' conductivity masses, averaged over each edge's carriers at 300 K", "program": "The DFT code and BoltzTraP2 26.3.1", "known_error": "We have no test on bands as narrow as its holes', whose masses depend strongly on the functional, and whose real carriers often hop as small polarons, while in our tests the electrons' masses of 12 semiconductors were 8% off HSE06's."}, "notes": ["A carrier's mass is the harmonic mean over directions.", "The distance to the next band is the least at one k-point, among the states within 0.1 eV of the edge.", "A density-of-states mass gives the effective density of states at 300 K, and can lie under the conductivity mass where a band isn't parabolic.", "Coordinates of k are in the reciprocal axes of the conventional cell.", "The remaining notes are on the crystal's structure and ground state.", "The gap in r²SCAN is typically 20 to 30% too narrow, by our tests."], "structure": {"cell": {"a": 9.275, "b": 9.591, "c": 12.953, "beta": 93.89}, "sites": [["Rb", "4a", 0, 0.1207, 0], ["Rb", "4a", 0.1228, 0.2506, 0.7121], ["H", "4a", 0.0201, 0.0554, 0.2706], ["H", "4a", 0.1006, 0.2302, 0.4514], ["H", "4a", 0.157, 0.4767, 0.4509], ["H", "4a", 0.2029, 0.4685, 0.065], ["H", "4a", 0.2339, 0.1383, 0.4717], ["H", "4a", 0.274, 0.3098, 0.9438], ["H", "4a", 0.2808, 0.1346, 0.1567], ["H", "4a", 0.3068, 0.141, 0.3237], ["H", "4a", 0.335, 0.133, 0.0448], ["H", "4a", 0.3734, 0.1937, 0.8955], ["H", "4a", 0.3671, 0.4799, 0.256], ["H", "4a", 0.3993, 0.0659, 0.6388], ["H", "4a", 0.4302, 0.0414, 0.3695], ["As", "4a", 0.0857, 0.3421, 0.2422], ["O", "4a", 0.0362, 0.3767, 0.3627], ["O", "4a", 0.1425, 0.1614, 0.5003], ["O", "4a", 0.1499, 0.179, 0.234], ["O", "4a", 0.1919, 0.4648, 0.1969], ["O", "4a", 0.2299, 0.4702, -0.0074], ["O", "4a", 0.2792, 0.2108, 0.9239], ["O", "4a", 0.3592, 0.0994, 0.1155], ["O", "4a", 0.3861, 0.1331, 0.3774], ["O", "4a", 0.4262, 0.1631, 0.6606], ["O", "4a", 0.4639, 0.4749, 0.2913]], "relaxed_in": "r²SCAN", "starting_structure": "a guess, made by putting other elements into another crystal's structure, and relaxing or resizing it with learned potentials"}, "values": {"electron_mass_mₑ": 0.55, "electron_masses_by_direction_mₑ": {"at 2° from [10−1]": 0.54, "along b": 0.55, "at 17° from [101]": 0.56}, "electron_density_of_states_mass_mₑ": 0.54, "effective_density_of_conduction_states_at_300_K_per_cm3": 1e+19, "conduction_bottom_at": "Γ", "distance_to_the_next_conduction_band_eV": 0.68, "hole_mass_mₑ": 23, "hole_masses_by_direction_mₑ": {"at 3° from a": 19, "along b": 20, "at 3° from the normal to the ab plane": 36}, "hole_density_of_states_mass_mₑ": 12, "effective_density_of_valence_states_at_300_K_per_cm3": 9.9e+20, "valence_top_at": "zone-boundary point k = (0, 1, 0)", "distance_to_the_next_valence_band_eV": 0.0}, "ground_state": {"method": "r²SCAN", "program": "dft", "energy_above_hull_meV_per_atom": 0, "magnetic_order": "none"}, "run_times": {"this_property": ["r²SCAN single point with band energies, 6 runs (52 atoms, 18 k-points): from 14 s (bands at 5 k-points) to 6.0 min (bands at 320 k-points) on 16 vCPUs (Intel Xeon), summing to 13 min.", "BoltzTraP2, band interpolation and Boltzmann transport (52 atoms, 10 bands, 299 irreducible k-points): 13 s on 4 vCPUs (AMD EPYC).", "Together these used 3.4 vCPU-hours."]}}